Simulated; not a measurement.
{"series": "Pairs of Sn on a site of Si with a defect on a site of Si in α-quartz, at the charge 0", "what_changes": "the partner", "about": "These values are gathered from the members' own records, and the series may have further members that aren't given here. A pair of members is compared in the methods that have both. The methods disagree on it if two put it in opposite orders, each by more than any stated margin, and it's otherwise too close to tell if one is within that margin. Signs are counted likewise. A percentage is null where the mean size is within the margin. Agreement between methods doesn't show that they're right.", "quantities": [{"quantity": "the relaxation volume, in Å³", "methods_and_checks": ["Plane-wave PAW DFT, from supercells' stresses, with each method on its own lattice. Against measurements, and as a share of their mean size, HSE06 missed the volumes of 12 dopants in Si, Ge, GaAs and diamond by 20% on average, the pressure shifts of 16 levels in Si, Ge, GaAs and InP by 19%, and the traceless dipoles of 6 defects in Si and diamond by 26%, with every clear sign right. Most of those levels' shifts are largely the band's own. No other host was checked, and so no oxide or nitride."], "members": [{"member": "B on a site of Si", "note": "This volume may depend on the supercell."}, {"member": "C on a site of Si", "note": "This volume may depend on the supercell."}, {"member": "Ga on a site of Si", "HSE06": 18.6, "DD-r²SCAN": 19.9, "r²SCAN": 17.2}, {"member": "P on a site of Si", "note": "This volume may depend on the supercell."}, {"member": "Zr on a site of Si", "note": "In the search this pair lay above its separated parts at every Fermi level, so it isn't bound, and would last only while they can't move. This volume may depend on the supercell."}, {"member": "a vacancy of Si", "note": "This volume probably depends on the supercell. The stress and the energies under pressure disagree on this volume."}]}]}